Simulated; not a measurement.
{"film": "amorphous In–Ga–Zn oxide (In:Ga:Zn = 2:3:1)", "defect": "an added N₂ molecule", "series": "N₂ molecules in amorphous In–Ga–Zn oxide (In:Ga:Zn = 2:3:1), from site to site", "method": "Plane-wave PAW DFT in our DFT code, at the one k-point (¼, ¼, ¼) and at the film's own fixed lattice. r²SCAN found the structures, with the middle of a smooth cutoff at 330 eV in the searches and then at 540 eV. HSE06, DD-PBE0 and HISS are single points at those structures, at 510 eV. DD-PBE0 has 1/ε∞ = 0.282 of exact exchange, by the film's calculated ε∞, and HISS is a double range-separated hybrid. An even number of electrons was relaxed without spin, and then tested for a lower magnetic state in r²SCAN, but not in the hybrids. \"HSE06, relaxed\" is no single point, but has each structure converged again in HSE06. At each charge DFT relaxed starting structures about the site. Where a first round of those gave a form of the wanted sort, with an even number of electrons, a learned potential proposed more. The lowest form of that sort was taken, which needn't be the lowest in the cell. Where hops were searched, it then settled, step by step, into any lower minimum that it reaches with its charge kept, either over less than 0.2 eV or, if that minimum is no hop away, by a way no higher than its lowest hop. The film wasn't annealed about it. Only whole, neutral N₂ was searched. The first starts lay within about 3.5 Å of the chosen O, and were followed wherever they relaxed to. No dispersion correction was added, which would lower a molecule's energy in the film. Its turning and rattling are treated as harmonic vibrations, which is crude in a wide void. A hop moves the defect by over 1.5 Å, or changes which anions are bonded to each other. It keeps its charge all the way, and in r²SCAN has a barrier back of at least 0.15 eV. Ways on which the charge leaves for a band weren't aimed at, and don't count. A hop may only cross the void that it's in, and leaving that can take several times as much, so the lowest doesn't show how mobile it is. It starts beside its cell's widest void, so the barriers to leaving that are probably higher than those between narrower places. A hop's barrier is r²SCAN's highest saddle over the start, with no zero-point energy or correction for images. Where it has several, those within 0.1 eV of that one were tested too, and some lower ones, as where its prefactor is large. Its rate adds the waiting time over any of them that lengthens the wait by a quarter or more in some method. An untested one may still be the slowest. A rate is along that one way, and counts no time in any minimum but the start. A hop's end may fall further. A single hop may be undone, so these aren't the activation energies of diffusion. Climbing-image nudged elastic bands (NEBs) ran towards the likeliest neighbouring minima. A saddle was sought at each hump, and any that converged was relaxed down both sides, until saddles, or NEBs with no hump, joined the two ends, or a few rounds had run. The lowest hops found are given, with each sort of end in turn. Rates are from harmonic transition-state theory with quantum modes and no thermal expansion, times Skodje and Truhlar's tunnelling factor for a parabolic barrier. A prefactor is one saddle's rate divided by exp(−barrier/kT), so it includes the zero-point energy, which the barrier leaves out. Every method's rate has r²SCAN's prefactor, in which any other mode within 15 cm⁻¹ of zero counts as 15. The modes are the whole cell's, at the lower cutoff. Structures and charges are r²SCAN's. A way that was still unjoined after a few rounds of NEBs was dropped, unless those put it under every joined hop, in which case more were run. In, Ga and Zn count as bonded to O, F or N within 2.65, 2.35 and 2.5 Å, and to Cl within 0.35 more. Two anions are bonded within 2.1 Å, or 2.3 with Cl. A metal's count of O leaves out an added O₂. Its bond to O is broken or made if it passes that length by 0.15 Å on both sides.", "film's_making": "The film is modelled by 8 cubic, periodic and stoichiometric cells of 174 atoms, with no surface and no hydrogen of their own. A learned potential cooled each from a melt, at 10 K/ps from 1,900 to 700 K, at no pressure. r²SCAN relaxed the cells to zero pressure, though a cube keeps a shear stress of about 1 GPa, and aged them: it put a vacancy (neutral, and +2) or a proton at each O, or a hydride beside each metal atom, relaxed, undid that and relaxed again, and kept any form that was over 0.04 eV lower with no O–O or metal–metal bond. A wider search can still find lower ones. A sputtered or ALD film isn't made so, and its structure may differ.", "known_errors": "At 14 sites of seven such defects in two compositions, r²SCAN's search was repeated with about twice the starts and paths. Two, of F and Cl in an O's place, found lower starts and hadn't ended. Of the others' 14 lowest barriers, eight stayed within 0.05 eV, and six fell, by 3 to 23%, so a lower hop is often missed. Converged again in cells four times as large, in r²SCAN at the lower cutoff, 13 barriers moved by 0.06 eV (root mean square; 4% of their mean), and one of them by about 20%. Another, which moves 26 atoms, didn't converge there. At the same structures, 94 r²SCAN barriers, none of them O₂'s, differed in VASP by 0.05 eV (root mean square; 4% of their mean), and the oxide ion's by 9%. Against the RPA at the same structures, 131 barriers of F, Cl, N₂ and the oxide ion differed by 8% in r²SCAN, 4% in HSE06, 5% in DD-PBE0 and 14% in HISS (root mean squares, over their mean of 1.3 eV). These defects' prefactors weren't tested, and nor was the harmonic approximation.", "lab_check": "We know of no measured barrier or rate that is surely this defect's, so these values are unchecked.", "cell": {"atoms": "In24 Ga36 Zn12 O102", "side_Å": 12.95, "film's_density_g/cm³": 5.81}, "site": "cell 5, site 73, an O that was chosen beside its cell's widest void", "charges": [{"charge": "0", "start": {"it_is": "an N₂ molecule", "bonds": ["N–N at 1.095 Å"], "its_anions": [{"atom": "N", "its_metals_(and_how_many_O_each_has)": "none", "Bader_charge_e": -0.06}, {"atom": "N", "its_metals_(and_how_many_O_each_has)": "none", "Bader_charge_e": -0.06}]}, "search": "12 relaxations at neighbouring places, 15 NEBs and 8 saddles, some of which may be the same", "hops": [{"hop": "N₂ moves to another place", "its_move_Å": 3.6, "saddles_on_the_way": 2, "film's_change": {"furthest_move": "N by 3.73 Å", "move_over_0.5_Å": "2 N, 5 O, 2 Ga, 1 In and 1 Zn", "bonds_broken": "2 In–O, 2 Ga–O and 3 Zn–O", "bonds_made": "2 In–O, 4 Ga–O and 1 Zn–O"}, "saddle": {"its_unstable_mode_moves_most": "N", "bonds": ["N–N at 1.093 Å"], "its_anions": [{"atom": "N", "its_metals_(and_how_many_O_each_has)": "none", "Bader_charge_e": -0.04}, {"atom": "N", "its_metals_(and_how_many_O_each_has)": "none", "Bader_charge_e": -0.04}], "atoms_within_3.5_Å_of_the_moving_N_xyz": "N 0.00 0.00 0.00; N -0.48 0.93 -0.33; O 0.57 -0.46 -2.27; Ga -1.60 -0.84 1.99; O -0.01 -0.36 2.74; O -2.27 0.78 1.43; O 2.67 0.37 0.92; O -1.29 -2.46 1.14; O 1.53 2.58 -0.42; O -3.14 -0.63 -0.92; O 0.11 2.51 2.20; In 1.69 1.22 2.62; In 2.98 -1.56 0.30; Zn -2.31 -2.54 -0.55", "imaginary_wavenumber_cm⁻¹": 41}, "end": {"it_is": "an N₂ molecule", "bonds": ["N–N at 1.094 Å"], "its_anions": [{"atom": "N", "its_metals_(and_how_many_O_each_has)": "none", "Bader_charge_e": 0.06}, {"atom": "N", "its_metals_(and_how_many_O_each_has)": "In at 2.33 Å (4 O)", "Bader_charge_e": -0.12}]}, "end_over_the_start_eV": {"r²SCAN": 1.34, "HSE06": 1.27, "DD-PBE0": 1.24, "HISS": 1.17}, "barrier_eV": {"r²SCAN": 1.52, "HSE06": 1.44, "DD-PBE0": 1.41, "HISS": 1.38, "HSE06, relaxed": 1.44}, "barrier's_range_across_methods": {"eV": 0.14, "percent_of_their_mean": 10}, "zero-point_change_eV": 0.02, "rates": {"100 °C": {"prefactor_THz": 11.0, "log10_of_the_rate_per_second": {"r²SCAN": -7.5, "HSE06": -6.4, "DD-PBE0": -6.0, "HISS": -5.6, "HSE06, relaxed": -6.4}, "range_in_decades": 2.0}, "250 °C": {"prefactor_THz": 12.0, "log10_of_the_rate_per_second": {"r²SCAN": -1.6, "HSE06": -0.7, "DD-PBE0": -0.5, "HISS": -0.2, "HSE06, relaxed": -0.8}, "range_in_decades": 1.4}, "400 °C": {"prefactor_THz": 13.0, "log10_of_the_rate_per_second": {"r²SCAN": 1.7, "HSE06": 2.4, "DD-PBE0": 2.6, "HISS": 2.8, "HSE06, relaxed": 2.3}, "range_in_decades": 1.1}}, "notes": ["At the end, relaxing in HSE06 led to another structure, with a move of 0.5 Å, so that has no value."]}], "barriers_of_the_other_hops_that_were_found,_in_r²SCAN_at_the_lower_cutoff_eV": [3.53, 3.73]}], "note_on_the_runs": "A run of rough relaxations has up to four, with the time of all and the steps of the longest.", "run_times": ["rough r²SCAN relaxations of a search, in our DFT code, 3 runs (176 atoms): 645 to 2,940 s each on 4 vCPUs (AMD EPYC, Intel Xeon).", "rough r²SCAN bands, with their saddles and descents, in our DFT code, 15 runs (176 atoms): 175 to 10,412 s each on 4 vCPUs (AMD EPYC, AMD EPYC 9755, Intel Xeon).", "r²SCAN saddle search and single point, in our DFT code (176 atoms): 667 s on 8 vCPUs (Intel Xeon).", "single points in HSE06, DD-PBE0, HISS, with the search for lower states, in our DFT code, 2 runs (176 atoms): 42 to 65 s each on one H100.", "HSE06 saddle search and single point, in our DFT code (176 atoms): 39 s on one H100.", "r²SCAN relaxation and single point, in our DFT code (176 atoms): 558 s on 8 vCPUs (Intel Xeon).", "HSE06 relaxation and single point, in our DFT code (176 atoms): 42 s on one H100.", "the whole cell's rough r²SCAN force constants, by finite differences, in our DFT code, 2 runs (176 atoms): 216 to 228 s each on one H100."]}